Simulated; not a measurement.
{"series": "added HX (3.4 per nm²), on a rearranged form of amorphous InGaZnO₄ with OH", "what_changes": "the halogen X", "about": "These values are gathered from the members' own records, and the series may have further members that aren't given here. A pair of members is compared in the methods that have both. The methods disagree on it if two put it in opposite orders, each by more than any stated margin, and it's otherwise too close to tell if one is within that margin. Signs are counted likewise. A percentage is null where the mean size is within the margin. Agreement between methods doesn't show that they're right.", "quantities": [{"quantity": "the mean energy of HX(g) → HX(surface, split or whole), in eV", "methods_and_checks": ["r²SCAN+rVV10, on the lowest structures that a search on learned potentials and DFT's relaxations found. A mean or a change counts from the starting surface. RPBE, rev-vdW-DF2 and HSE06 are single points on the r²SCAN+rVV10 structures and lattice, and of those only rev-vdW-DF2 has dispersion. The cell keeps the untreated lattice, so a modified layer can be strained. Energies have no zero-point, thermal or spin–orbit terms, and none is a barrier. These values haven't been checked against measurements. The starting surface is a rearranged form, which a search with nothing added found below the surface as it was first made."], "members": [{"member": "F", "note": "Back bonds broken in the cell: 3 (1 of them to the starting surface's bridging OH, NHₓ or F). Added atoms that lie beneath a neighbour, other than H on N, O or a halogen: 0. Still whole: 0 of the 4 HF. New bonds among the surface's own atoms: 1 Ga–O. Formed, and still on the surface: 1 H₂O (1 bonded to an atom of the surface).", "r²SCAN+rVV10": -1.48, "RPBE": -0.75, "rev-vdW-DF2": -1.25, "HSE06": -1.16}, {"member": "Cl", "note": "Back bonds broken in the cell: 4. Added atoms that lie beneath a neighbour, other than H on N, O or a halogen: 0. Atoms other than H, N, O, S and halogens that lie over 1.2 Å from the starting places that they best match: 1 Zn (up to 1.4 Å). Still whole: 0 of the 4 HCl. New bonds among the surface's own atoms: 2 Ga–O. New bonds to the starting surface's terminal groups aren't counted, though those can take part.", "r²SCAN+rVV10": -1.71, "RPBE": -0.92, "rev-vdW-DF2": -1.51, "HSE06": -1.38}], "agreement": {"margin": 0.03, "all methods": {"on_each_member's_sign": {"agree": 2, "disagree": 0}, "on_each_pair's_order": {"agree": 1, "disagree": 0}}, "RPBE against r²SCAN+rVV10": {"on_each_member's_sign": {"agree": 2, "disagree": 0}, "on_each_pair's_order": {"agree": 1, "disagree": 0}, "mean_difference": 0.76, "mean_absolute_difference_as_percent_of_the_mean_size": 47.6, "mean_absolute_difference_in_changes_between_members_as_percent_of_their_mean_size": 26.1}, "rev-vdW-DF2 against r²SCAN+rVV10": {"on_each_member's_sign": {"agree": 2, "disagree": 0}, "on_each_pair's_order": {"agree": 1, "disagree": 0}, "mean_difference": 0.215, "mean_absolute_difference_as_percent_of_the_mean_size": 13.5, "mean_absolute_difference_in_changes_between_members_as_percent_of_their_mean_size": 13.0}, "HSE06 against r²SCAN+rVV10": {"on_each_member's_sign": {"agree": 2, "disagree": 0}, "on_each_pair's_order": {"agree": 1, "disagree": 0}, "mean_difference": 0.325, "mean_absolute_difference_as_percent_of_the_mean_size": 20.4, "mean_absolute_difference_in_changes_between_members_as_percent_of_their_mean_size": 4.3}}}, {"quantity": "the rise of the vacuum level over the slab's inside, in eV", "methods_and_checks": ["r²SCAN+rVV10, on the lowest structures that a search on learned potentials and DFT's relaxations found. A mean or a change counts from the starting surface. RPBE, rev-vdW-DF2 and HSE06 are single points on the r²SCAN+rVV10 structures and lattice, and of those only rev-vdW-DF2 has dispersion. The cell keeps the untreated lattice, so a modified layer can be strained. Energies have no zero-point, thermal or spin–orbit terms, and none is a barrier. These values haven't been checked against measurements. The starting surface is a rearranged form, which a search with nothing added found below the surface as it was first made. A rebuilt layer's shift of levels depends on the structure that its search ended in, which all the methods share. In 76 such layers a second search moved it by a mean 22% (0.24 eV) in r²SCAN+rVV10, and by up to 2 eV, with a change of sign. It moved 78 plain overlayers' shifts by a mean 4%, and seven of those by 0.05 to 0.5 eV."], "members": [{"member": "F", "r²SCAN+rVV10": 0.58, "RPBE": 0.57, "rev-vdW-DF2": 0.56, "HSE06": 0.61}, {"member": "Cl", "r²SCAN+rVV10": 1.26, "RPBE": 1.25, "rev-vdW-DF2": 1.2, "HSE06": 1.29}], "agreement": {"margin": 0.03, "all methods": {"on_each_member's_sign": {"agree": 2, "disagree": 0}, "on_each_pair's_order": {"agree": 1, "disagree": 0}}, "RPBE against r²SCAN+rVV10": {"on_each_member's_sign": {"agree": 2, "disagree": 0}, "on_each_pair's_order": {"agree": 1, "disagree": 0}, "mean_difference": -0.01, "mean_absolute_difference_as_percent_of_the_mean_size": 1.1, "mean_absolute_difference_in_changes_between_members_as_percent_of_their_mean_size": 0.0}, "rev-vdW-DF2 against r²SCAN+rVV10": {"on_each_member's_sign": {"agree": 2, "disagree": 0}, "on_each_pair's_order": {"agree": 1, "disagree": 0}, "mean_difference": -0.04, "mean_absolute_difference_as_percent_of_the_mean_size": 4.3, "mean_absolute_difference_in_changes_between_members_as_percent_of_their_mean_size": 5.9}, "HSE06 against r²SCAN+rVV10": {"on_each_member's_sign": {"agree": 2, "disagree": 0}, "on_each_pair's_order": {"agree": 1, "disagree": 0}, "mean_difference": 0.03, "mean_absolute_difference_as_percent_of_the_mean_size": 3.3, "mean_absolute_difference_in_changes_between_members_as_percent_of_their_mean_size": 0.0}}}, {"quantity": "the energy to take off GaX₃(g), in eV", "methods_and_checks": ["r²SCAN+rVV10. Each value is one local removal from the lowest structure that a search found, with ligands from within 5 Å. What stays behind was only relaxed, so a value is an upper bound, and can jump by several eV between members with the atom that was within reach and how well its hole heals. All the methods share those structures, so their agreement doesn't make such a jump a trend in etching. None has been checked against a measurement. RPBE, rev-vdW-DF2 and HSE06 are single points on the r²SCAN+rVV10 structures and lattice, and of those only rev-vdW-DF2 has dispersion. The cell keeps the untreated lattice, so a modified layer can be strained. Energies have no zero-point, thermal or spin–orbit terms, and none is a barrier."], "members": [{"member": "F", "note": "Bonds cut: 4 Ga–O, 1 In–F and 3 Ga–F. It had none of its 3 ligands, and took 3 from other atoms.", "r²SCAN+rVV10": 4.91, "RPBE": 2.34, "rev-vdW-DF2": 4.06, "HSE06": 3.76}, {"member": "Cl", "note": "Bonds cut: 2 Zn–Cl, 4 Ga–O and 1 Ga–Cl. It had 1 of its 3 ligands, and took 2 from other atoms.", "r²SCAN+rVV10": 3.8, "RPBE": 1.39, "rev-vdW-DF2": 3.11, "HSE06": 2.66}], "agreement": {"margin": 0.03, "all methods": {"on_each_member's_sign": {"agree": 2, "disagree": 0}, "on_each_pair's_order": {"agree": 1, "disagree": 0}}, "RPBE against r²SCAN+rVV10": {"on_each_member's_sign": {"agree": 2, "disagree": 0}, "on_each_pair's_order": {"agree": 1, "disagree": 0}, "mean_difference": -2.49, "mean_absolute_difference_as_percent_of_the_mean_size": 57.2, "mean_absolute_difference_in_changes_between_members_as_percent_of_their_mean_size": 14.4}, "rev-vdW-DF2 against r²SCAN+rVV10": {"on_each_member's_sign": {"agree": 2, "disagree": 0}, "on_each_pair's_order": {"agree": 1, "disagree": 0}, "mean_difference": -0.77, "mean_absolute_difference_as_percent_of_the_mean_size": 17.7, "mean_absolute_difference_in_changes_between_members_as_percent_of_their_mean_size": 14.4}, "HSE06 against r²SCAN+rVV10": {"on_each_member's_sign": {"agree": 2, "disagree": 0}, "on_each_pair's_order": {"agree": 1, "disagree": 0}, "mean_difference": -1.15, "mean_absolute_difference_as_percent_of_the_mean_size": 26.3, "mean_absolute_difference_in_changes_between_members_as_percent_of_their_mean_size": 0.9}}}, {"quantity": "the energy to take off ZnX₂(g), in eV", "methods_and_checks": ["r²SCAN+rVV10. Each value is one local removal from the lowest structure that a search found, with ligands from within 5 Å. What stays behind was only relaxed, so a value is an upper bound, and can jump by several eV between members with the atom that was within reach and how well its hole heals. All the methods share those structures, so their agreement doesn't make such a jump a trend in etching. None has been checked against a measurement. RPBE, rev-vdW-DF2 and HSE06 are single points on the r²SCAN+rVV10 structures and lattice, and of those only rev-vdW-DF2 has dispersion. The cell keeps the untreated lattice, so a modified layer can be strained. Energies have no zero-point, thermal or spin–orbit terms, and none is a barrier."], "members": [{"member": "F", "note": "Bonds cut: 4 Zn–O, 1 In–F, 1 Ga–F and 1 Zn–F. It had 1 of its 2 ligands, and took 1 from other atoms. With the rest in its lowest known form it would be 4.02 eV in r²SCAN+rVV10.", "r²SCAN+rVV10": 4.52, "RPBE": 1.89, "rev-vdW-DF2": 3.46, "HSE06": 3.46}, {"member": "Cl", "note": "Bonds cut: 2 Zn–O and 2 Ga–Cl. It had 1 of its 2 ligands, and took 1 from other atoms.", "r²SCAN+rVV10": 2.54, "RPBE": 0.92, "rev-vdW-DF2": 2.09, "HSE06": 1.68}], "agreement": {"margin": 0.03, "all methods": {"on_each_member's_sign": {"agree": 2, "disagree": 0}, "on_each_pair's_order": {"agree": 1, "disagree": 0}}, "RPBE against r²SCAN+rVV10": {"on_each_member's_sign": {"agree": 2, "disagree": 0}, "on_each_pair's_order": {"agree": 1, "disagree": 0}, "mean_difference": -2.12, "mean_absolute_difference_as_percent_of_the_mean_size": 60.2, "mean_absolute_difference_in_changes_between_members_as_percent_of_their_mean_size": 51.0}, "rev-vdW-DF2 against r²SCAN+rVV10": {"on_each_member's_sign": {"agree": 2, "disagree": 0}, "on_each_pair's_order": {"agree": 1, "disagree": 0}, "mean_difference": -0.755, "mean_absolute_difference_as_percent_of_the_mean_size": 21.4, "mean_absolute_difference_in_changes_between_members_as_percent_of_their_mean_size": 30.8}, "HSE06 against r²SCAN+rVV10": {"on_each_member's_sign": {"agree": 2, "disagree": 0}, "on_each_pair's_order": {"agree": 1, "disagree": 0}, "mean_difference": -0.96, "mean_absolute_difference_as_percent_of_the_mean_size": 27.2, "mean_absolute_difference_in_changes_between_members_as_percent_of_their_mean_size": 10.1}}}, {"quantity": "the energy to take off H₂O(g), in eV", "methods_and_checks": ["r²SCAN+rVV10. Each value is one local removal from the lowest structure that a search found, with ligands from within 5 Å. What stays behind was only relaxed, so a value is an upper bound, and can jump by several eV between members with the atom that was within reach and how well its hole heals. All the methods share those structures, so their agreement doesn't make such a jump a trend in etching. None has been checked against a measurement. RPBE, rev-vdW-DF2 and HSE06 are single points on the r²SCAN+rVV10 structures and lattice, and of those only rev-vdW-DF2 has dispersion. The cell keeps the untreated lattice, so a modified layer can be strained. Energies have no zero-point, thermal or spin–orbit terms, and none is a barrier."], "members": [{"member": "F", "note": "Bonds cut: 1 In–O, 1 Ga–O and 1 O–H. It had 1 of its 2 ligands, and took 1 from other atoms.", "r²SCAN+rVV10": 1.28, "RPBE": 0.68, "rev-vdW-DF2": 1.14, "HSE06": 1.07}, {"member": "Cl", "note": "Bonds cut: 2 Zn–O and 1 O–H. It had 1 of its 2 ligands, and took 1 from other atoms.", "r²SCAN+rVV10": 0.96, "RPBE": 0.68, "rev-vdW-DF2": 0.88, "HSE06": 0.87}], "agreement": {"margin": 0.03, "all methods": {"on_each_member's_sign": {"agree": 2, "disagree": 0}, "on_each_pair's_order": {"agree": 0, "disagree": 0, "too_close_to_tell": 1}}, "RPBE against r²SCAN+rVV10": {"on_each_member's_sign": {"agree": 2, "disagree": 0}, "on_each_pair's_order": {"agree": 0, "disagree": 0, "too_close_to_tell": 1}, "mean_difference": -0.44, "mean_absolute_difference_as_percent_of_the_mean_size": 39.3, "mean_absolute_difference_in_changes_between_members_as_percent_of_their_mean_size": 100.0}, "rev-vdW-DF2 against r²SCAN+rVV10": {"on_each_member's_sign": {"agree": 2, "disagree": 0}, "on_each_pair's_order": {"agree": 1, "disagree": 0}, "mean_difference": -0.11, "mean_absolute_difference_as_percent_of_the_mean_size": 9.8, "mean_absolute_difference_in_changes_between_members_as_percent_of_their_mean_size": 18.8}, "HSE06 against r²SCAN+rVV10": {"on_each_member's_sign": {"agree": 2, "disagree": 0}, "on_each_pair's_order": {"agree": 1, "disagree": 0}, "mean_difference": -0.15, "mean_absolute_difference_as_percent_of_the_mean_size": 13.4, "mean_absolute_difference_in_changes_between_members_as_percent_of_their_mean_size": 37.5}}}]}